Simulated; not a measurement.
{"reaction": "SiH3N(CH3)2 + Al(CH3)3 → SiH2(CH3)(N(CH3)2) + AlH(CH3)2", "what": "Exchange of ligands in the gas: H on Si changes places with CH3 on the Al of Al(CH3)3.", "about": "One reaction of two uncharged molecules in the gas. The first is a precursor for atomic layer or chemical vapour deposition, a fragment of one or the product of its earlier exchanges, and the other a co-reactant, etchant, by-product or radical that it may meet. Such reactions run where doses overlap, and are only analogues of those on a surface. The reaction was listed by rule, so the same pair may react faster in another way, and its molecules may never have been made. Each is taken as a monomer, though some, such as BH3 and many of Al's, dimerise. Formulas show which atoms are joined, and no multiple bonds.", "method": {"program": "PySCF 2.15.1, in Gaussian basis sets with density fitting. Elements beyond Kr have scalar-relativistic core potentials, and lighter ones no relativity.", "search": "The learned potential OrbMol-v2 searched each molecule's shapes, conformers and spins. It sought the path from random guesses with the bonds half made, and by drawing the free molecules together, and followed each saddle down on both sides. Isomers of one complex are taken to interconvert freely.", "structures": "The lowest few forms of each molecule and the lowest path's saddles were relaxed in ωB97X-D3(BJ), in def2-TZVP with def2-SVP on C and H. So were that path's intermediates, and the reactants' complex and the deepest one where the potential binds them by over 34 kJ/mol, in one whole spin. That functional also gave the harmonic vibrations (by finite differences), the dipoles, the Mayer bond orders and the Hirshfeld charges, whose free atoms are spherical, spin-restricted Hartree–Fock ones.", "energies": "Single points on those structures in def2-TZVPD, with no counterpoise correction. ωB97M-V is the main method, and each molecule has the spin that is lowest in it. Open shells are unrestricted, and so is a singlet saddle, pair's complex or molecule with a partly filled d shell, where ωB97X-D3(BJ) finds that lower. Those states were tested for stability only in that functional, from which the others start. The d⁰ molecules of Cr, Ru and Os were tested too, unless a doubt says otherwise, but are taken as open shells only where all four functionals prefer that by 8 kJ/mol or more, since exact exchange favours it. Other singlet molecules are restricted and untested. r²SCAN has no exact exchange, and usually puts barriers too low. Spin–orbit coupling is left out, but for the levels of free O, OH and halogen atoms, which are from separate first-order PBE0 runs in our DFT code.", "CCSD(T)": "On restricted Hartree–Fock orbitals with a frozen core, in def2-TZVPP, plus MP2's change on going to def2-QZVPP. It isn't extrapolated to a complete basis. Transition metals' outer s and p shells, and the d shells of Ga to Br and In to I, are correlated in these valence bases with no counterpoise correction, which overbinds their saddles and complexes (by up to 26 kJ/mol, or 39%, in a few tests in MP2).", "thermal_terms": "Ideal gases at 1 bar, of rigid rotors with unscaled harmonic vibrations, each in one conformer. The entropy of modes under about 100 cm⁻¹ is damped by Grimme's formula. All the methods share these terms.", "rates": "Transition-state theory from the free reactants over each saddle, with Eckart's tunnelling. That is in series with their meeting, as hard spheres 5 Å across, and with the products' parting, by detailed balance with such a meeting (or for a single product, with its falling apart at kT/h). They're forward rates, in the limit of high pressure, with any complex in a steady state. An error of 10 kJ/mol changes one eightfold at 300 °C. The shared entropies' error can be tenfold too, and isn't in the spread."}, "known_errors": ["Against measurements on small molecules, ωB97M-V missed three of our five marks. Its reaction enthalpies are off by 7 kJ/mol on average (8%) in 27 cases with no transition metal, which passed, and by 20 (24%) in 14 with one, which missed. Its 16 rates of abstraction are off threefold on average, which passed. Its 12 other rates are off twentyfold, and their changes between like cases by 106%, which missed. The worst are its only two of transition metals: Ti(NMe2)4 with NH3 is ten million times too slow, for no known reason, and Fe(CO)4 with H2, which changes spin, 20,000 times too fast. Its 20 activation energies are off by 7 kJ/mol (42%), which missed. In that order CCSD(T), which lacks that Ti case, is off by 6%, 16%, elevenfold, eightfold and 21%. Four more cases have no calculated rate. Nearly all the rates are of silanes and germanes, and none is of Mo, W, Ru, Rh or Ir, nor of an exchange between centres, a silylation, an addition to an oxo or a transfer of O.", "In 47 random cases with a rate, most of them small, a separate search from other random starts gave one over ten times higher in 1 (2%), by 300,000 times, and over ten times lower in 2.", "DFT refines only the potential's lowest saddle for a stage, unless that fails. "], "molecules": {"SiH3N(CH3)2": {"spin": "singlet", "reacting_bonds": ["Si–H 1.49 Å, order 0.95"], "charges_e": ["Si +0.34"], "dipole_D": 1.06, "symmetry_number": 1}, "Al(CH3)3": {"spin": "singlet", "reacting_bonds": ["Al–C 1.96 Å, order 1.05"], "dipole_D": 0.01, "symmetry_number": 6}, "SiH2(CH3)(N(CH3)2)": {"spin": "singlet", "reacting_bonds": ["Si–C 1.87 Å, order 1.10"], "charges_e": ["Si +0.36"], "dipole_D": 1.14, "symmetry_number": 1}, "AlH(CH3)2": {"spin": "singlet", "reacting_bonds": ["Al–H 1.59 Å, order 0.94"], "charges_e": ["Al +0.55"], "dipole_D": 0.75, "symmetry_number": 2}}, "reaction_enthalpy_at_298_K_kJ_mol": {"ωB97M-V": -3.4, "PW6B95-D3(BJ)": -2.3, "PBE0-D3(BJ)": -3.5, "r²SCAN-D4": -1.9, "CCSD(T)": -2.5, "range": "1.6 kJ/mol, of values near zero", "signs": "too near zero to tell"}, "of_which_zero_point_kJ_mol": 0.3, "reaction_entropy_at_298_K_J_mol_K": -2.5, "ωB97M-V_reaction_free_energy_at_1_bar_kJ_mol": {"100 °C": -2.5, "200 °C": -2.2, "300 °C": -1.9, "400 °C": -1.7}, "paths": [{"whole_spin": "singlet", "tries": 176, "path": "The lowest found. A lower one may exist.", "stages": [{"saddle_between": "the reactants' complex and the products' complex, by descents on the potential, whose saddle is like this one", "imaginary_mode_cm-1": "164i", "enthalpy_over_the_free_reactants_at_298_K_kJ_mol": {"ωB97M-V": 52.6, "PW6B95-D3(BJ)": 41.6, "PBE0-D3(BJ)": 36.9, "r²SCAN-D4": 37.6, "CCSD(T)": 53.0, "range": "16.1 kJ/mol, 36% of their mean size", "signs": "agree"}, "of_which_zero_point_kJ_mol": 14.5, "entropy_at_298_K_J_mol_K": -197.4, "parting": ["Si–H 1.63 Å, order 0.46", "Al–C 2.06 Å, order 0.67"], "forming": ["Si–C 2.30 Å, order 0.48", "Al–H 1.69 Å, order 0.40"], "other_bonds_between_the_two": ["Si–Al 2.62 Å, order 0.27"], "charge_on_the_first_reactants_atoms_e": -0.01, "structure_Å": "C 0.00 0.00 0.00; H 0.18 -1.08 -0.18; H -1.09 0.14 0.12; H 0.32 0.55 -0.89; N 0.71 0.47 1.17; C 0.26 -0.18 2.39; H 0.48 -1.26 2.38; H 0.75 0.26 3.27; H -0.83 -0.06 2.51; Si 2.07 1.53 1.04; H 3.47 1.03 1.19; H 1.92 1.70 2.66; H 1.91 1.83 -0.41; Al 2.20 3.34 2.93; C 3.89 3.41 3.90; H 3.81 2.98 4.91; H 4.25 4.44 4.01; H 4.68 2.85 3.37; C 2.51 3.79 0.94; H 3.36 3.52 0.30; H 1.65 4.06 0.32; H 2.83 4.73 1.43; C 0.49 4.10 3.49; H 0.22 3.81 4.52; H -0.33 3.77 2.83; H 0.51 5.20 3.46"}], "lowest_complexes_found": [{"what": "the products' complex", "enthalpy_over_the_free_reactants_at_298_K_kJ_mol": {"ωB97M-V": -110.6, "PW6B95-D3(BJ)": -107.1, "PBE0-D3(BJ)": -107.8, "r²SCAN-D4": -108.4, "range": "3.5 kJ/mol, 3% of their mean size", "signs": "agree"}, "entropy_at_298_K_J_mol_K": -203.9, "parting": ["Si–H 2.92 Å, order 0.03", "Al–C 3.54 Å, order 0.00"], "forming": ["Si–C 1.85 Å, order 1.15", "Al–H 1.62 Å, order 0.92"], "other_bonds_between_the_two": ["N–Al 2.06 Å, order 0.44"], "charge_on_the_first_reactants_atoms_e": 0.15}, {"what": "the reactants' complex", "enthalpy_over_the_free_reactants_at_298_K_kJ_mol": {"ωB97M-V": -95.3, "PW6B95-D3(BJ)": -91.6, "PBE0-D3(BJ)": -91.1, "r²SCAN-D4": -93.1, "range": "4.2 kJ/mol, 5% of their mean size", "signs": "agree"}, "entropy_at_298_K_J_mol_K": -196.5, "parting": ["Si–H 1.48 Å, order 0.96", "Al–C 1.98 Å, order 1.03"], "forming": ["Si–C 3.30 Å, order 0.04", "Al–H 3.24 Å, order 0.00"], "other_bonds_between_the_two": ["N–Al 2.08 Å, order 0.41"], "charge_on_the_first_reactants_atoms_e": 0.31}]}], "rates": {"°C": [100, 200, 300, 400], "log10_rate_constant_cm3_per_molecule_and_s": {"ωB97M-V": [-24.1, -22.3, -21.2, -20.3], "PW6B95-D3(BJ)": [-22.5, -21.1, -20.2, -19.5], "PBE0-D3(BJ)": [-21.9, -20.6, -19.8, -19.1], "r²SCAN-D4": [-22.0, -20.7, -19.8, -19.2], "CCSD(T)": [-24.1, -22.4, -21.2, -20.4], "range": [2.2, 1.8, 1.4, 1.3]}, "ωB97M-V_log10_chance_per_collision": [-14.6, -13.0, -11.8, -11.0], "ωB97M-V_limited_at_300_°C_by": "a saddle", "ωB97M-V_tunnelling_factor_at_the_highest_saddle": [1.0, 1.0, 1.0, 1.0]}, "run_times": ["search over shapes, conformers and spins, with the learned potential OrbMol-v2, 4 runs (10 to 16 atoms): 15 to 32 s each on 4 vCPUs (AMD EPYC).", "ωB97X-D3(BJ) relaxations and vibrations, and single points in four functionals, in PySCF, 3 runs (10 to 13 atoms): 106 to 320 s each on 4 vCPUs (AMD EPYC).", "ωB97X-D3(BJ) relaxations and vibrations, and single points in four functionals, in PySCF (16 atoms): 295 s on 8 vCPUs (AMD EPYC).", "search for a reaction's path, with the learned potential OrbMol-v2, 2 runs (26 atoms): 680 to 1,110 s each on 16 vCPUs (AMD EPYC, Intel Xeon).", "ωB97X-D3(BJ) saddle search and vibrations, and single points in four functionals, in PySCF (26 atoms): 2,291 s on 8 vCPUs (AMD EPYC).", "ωB97X-D3(BJ) relaxation of a complex, its vibrations, and single points in four functionals, in PySCF, 2 runs (26 atoms): 1,822 to 2,263 s each on 8 vCPUs (AMD EPYC).", "CCSD(T) in a triple-zeta basis, and MP2 in that and a quadruple-zeta one, in PySCF (26 atoms): 6,337 s on 32 vCPUs (AMD EPYC).", "CCSD(T) in a triple-zeta basis, and MP2 in that and a quadruple-zeta one, in PySCF, 2 runs (13 atoms): 349 to 398 s each on 8 vCPUs (AMD EPYC).", "CCSD(T) in a triple-zeta basis, and MP2 in that and a quadruple-zeta one, in PySCF (16 atoms): 469 s on 16 vCPUs (AMD EPYC).", "CCSD(T) in a triple-zeta basis, and MP2 in that and a quadruple-zeta one, in PySCF (10 atoms): 158 s on 4 vCPUs (AMD EPYC)."]}